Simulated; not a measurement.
{"material": "Cm AlGa₃N₄(010) [wurtzite (11-20)] on R-3m YOF(0001)", "family": "junctions of semiconductors and insulators", "design": {"substrate": "YOF", "film": "AlGa3N4", "fit": 1}, "method": "One abrupt interface between two stoichiometric slabs in vacuum, at 0 K, with the film strained to the substrate. Indices are on the axes of each space group's standard setting. Each crystal was relaxed beforehand in r²SCAN+rVV10 in VASP. The learned potential PET-MAD ranked its faces and endings, and with D3 chose the arrangement, and but for magnetic metals and some other magnets set the film's thinning and inner displacements and each slab's far face, which DFT holds as they are. r²SCAN+rVV10 in our DFT code (PAW, 480 eV, dipole correction) relaxed up to 6 Å on each side of the interface, and the same atoms of each slab alone, for up to three pairs of endings. The values are those of the pair with the highest work of separation less the cost of its two cuts, which is the potential's less what the bare slabs gain in DFT. Band edges are those of the unstrained bulk crystals in HSE06, plus any spin–orbit shift from r²SCAN in VASP, lined up by the atoms' potentials in each slab's middle, and followed to the interface along any field there.", "check_against_measurements": {"summary": "The valence offsets were compared with published measurements on 103 pairs, whatever face was measured, and the conduction offsets on 40, many of them derived from measured gaps. They were 0.91 and 0.93 eV off (root mean square). Half of the valence offsets were within 0.38 eV, but 19 missed by over 1 eV, and the worst by 3.9 eV. Sorted afterwards, those with a face that is said to be made neutral by a partly filled plane, or with a warning of a field, did no better than predicting no change, and those with a gap of over 6 eV were about 1.2 eV off. The work and the dipole are unchecked. About a fifth of the library was added after this comparison: most of its magnets, ordered alloys and semimetals, every crystal of over 24 atoms, and those with Pr, Nd or a noble gas.", "properties": {"valence offset": {"bar": "missed, with a mean error in a change of 0.92 eV, against a bar of 0.35 and 1.76 for predicting no change", "least_change_taken_as_resolved": "0.95 eV"}, "conduction offset": {"bar": "missed, with a mean error in a change of 0.70 eV, against a bar of 0.35 and 1.42 for predicting no change", "least_change_taken_as_resolved": "0.95 eV"}}}, "known_limit": "Our DFT code often warns that a k-mesh, which is shifted off Γ, lacks the crystal's symmetry. For 107 bulk crystals with that warning, the HSE06 gaps were within 0.1 eV of VASP's. Its effect on the slabs is untested.", "warnings": ["AlGa₃N₄ is a small ordered cell, which stands for a crystal whose mixed atoms are usually disordered. Its gap and band edges may differ from a random one's by a few tenths of an eV.", "Nothing tests how far the two crystals would react in time, or whether this interface could be grown. Other faces, endings or oxygen contents can give very different values."], "caution": "Some of these results are doubtful; see the notes after them.", "substrate": {"formula": "YOF", "space_group": "R-3m", "lattice_lengths_A": [3.786, 3.786, 18.832], "face": "(0001)", "cells_in_the_ending": 1, "outer_planes_before_relaxing": "F, Y at 1.0 Å, O at 1.6 Å", "on_the_relaxed_bare_face": "each element's outermost atom lies at a depth of 0.0 Å for F, 1.1 Å for Y and 1.6 Å for O", "hse06_gap_eV": 6.66, "r2scan_rvv10_gap_without_spin_orbit_coupling_eV": 5.47, "spin_orbit_coupling_included": true, "bare_ionisation_energy_eV": 7.53, "bare_electron_affinity_eV": 0.87}, "film": {"formula": "AlGa3N4", "space_group": "Cm", "lattice_lengths_A": [11.642, 3.161, 5.475], "face": "(010)", "cells_in_the_ending": 1, "outer_planes_before_relaxing": "AlGa₃N₄, AlGa₃N₄ at 1.6 Å", "on_the_relaxed_bare_face": "each element's outermost atom lies at a depth of 0.0 Å for N, 0.2 Å for Ga and 0.3 Å for Al", "note": "The lattice lengths are the unstrained crystal's, and the bare levels the strained film's.", "hse06_gap_eV": 3.73, "r2scan_rvv10_gap_without_spin_orbit_coupling_eV": 2.87, "spin_orbit_coupling_included": true, "bare_ionisation_energy_eV": 6.66, "bare_electron_affinity_eV": 2.93}, "fit": "2 cells of AlGa₃N₄(010) on 9 of YOF(0001), with [102] along [1-210], in 111.7 Å² and 354 atoms; the film is strained by +3.7% and −4.3% in the plane and +0.1% along its normal", "values": {"valence_offset_eV": 2.01, "conduction_offset_eV": -0.91, "work_of_separation_J_per_m2": 0.71, "shortest_distance_across_A": 1.75, "interface_dipole_eV": 1.14, "alignment": "straddling (type I), with the lower conduction edge in AlGa₃N₄ and the higher valence edge in AlGa₃N₄"}, "standard_errors": {}, "definitions": {"valence_offset_eV": "The film's valence edge less the substrate's.", "conduction_offset_eV": "The film's conduction edge less the substrate's.", "work_of_separation_J_per_m2": "The energy to part the interface into two relaxed slabs, with the film still strained.", "shortest_distance_across_A": "The shortest distance between an atom of the substrate and one of the film.", "interface_dipole_eV": "How far joining raises the film's levels against the substrate's, from where a common vacuum level puts them."}, "search": ["the learned potential PET-MAD, with D3's dispersion, relaxed 32 placings, and has a work of separation of 0.78 J/m² for this one", "YOF ends, before relaxing and in one cell of its face, in F, Y at 1.0 Å, O at 1.6 Å", "AlGa₃N₄ ends, before relaxing and in one cell of its face, in AlGa₃N₄, AlGa₃N₄ at 1.6 Å", "AlGa₃N₄'s indices are on its ordered cell's axes, and its (010) is the (11-20) face of its parent wurtzite"], "other_endings": [], "bonding": "shortest distance across 1.75 Å (Al–F, the film's atom first); contacts within 1.17 times their covalent radii and 0.7 Å of both atoms' shortest: Al–F 1.8 per nm² at 1.75 Å, Ga–F 2.7 per nm² at 1.98–2.06 Å, N–Y 3.6 per nm² at 2.60–3.01 Å, Ga–Y 1.8 per nm² at 3.28–3.39 Å", "structure": {"cell_A": [[11.358, 0.0, 0.0], [-5.679, 9.836, 0.0], [0.0, 0.0, 50.4]], "symbols": "F Y O O Y F F Y O O Y F F Y O O Y F F Y O O Y F F Y O O Y F F Y O O Y F F Y O O Y F F Y O O Y F F Y O O Y F F Y O O Y F F Y O O Y F F Y O O Y F F Y O O Y F F Y O O Y F F Y O O Y F F Y O O Y F F Y O O Y F F Y O O Y F F Y O O Y F F Y O O Y F F Y O O Y F F Y O O Y F F Y O O Y F F Y O O Y F F Y O O Y F F Y O O Y F F Y O O Y F Ga Ga Ga Al N N N N Ga Ga Ga Al N N N N Ga Ga Ga Al N N N N Ga Ga Ga Al N N N N Ga Ga Ga Al N N N N Ga Ga Ga Al N N N N Ga Ga Ga Al N N N N Ga Ga Ga Al N N N N Ga Ga Ga Al N N N N Ga Ga Ga Al N N N N Ga Ga Ga Al N N N N Ga Ga Ga Al N N N N Ga Ga Ga Al N N N N Ga Ga Ga Al N N N N Ga Ga Ga Al N N N N Ga Ga Ga Al N N N N Ga Ga Ga Al N N N N Ga Ga Ga Al N N N N Ga Ga Ga Al N N N N Ga Ga Ga Al N N N N Ga Ga Ga Al N N N N Ga Ga Ga Al N N N N Ga Ga Ga Al N N N N Ga Ga Ga Al N N N N", "substrate_atoms": 162, "positions_from_the_learned_potential_A": [[1.9, 1.1, 6.8], [0.0, 2.19, 7.86], [0.0, 0.0, 8.43], [0.0, 2.19, 10.12], [9.46, 3.28, 10.68], [1.89, 1.09, 11.74], [1.89, 3.28, 13.1], [1.89, 1.09, 14.14], [0.0, 2.19, 14.7], [1.89, 1.09, 16.41], [0.0, 2.19, 16.97], [0.0, 0.0, 18.02], [-0.0, 2.16, 19.42], [-1.87, 3.31, 20.41], [1.88, 1.09, 21.08], [1.9, 3.33, 22.72], [1.78, 1.09, 23.33], [-0.1, 2.28, 24.26], [0.0, 4.38, 6.8], [-1.89, 5.46, 7.86], [-1.89, 3.28, 8.43], [-1.89, 5.47, 10.12], [7.57, 6.56, 10.68], [0.0, 4.37, 11.74], [-0.0, 6.56, 13.1], [0.0, 4.37, 14.14], [-1.89, 5.46, 14.7], [-0.0, 4.37, 16.41], [-1.89, 5.46, 16.97], [-1.89, 3.28, 18.02], [-1.89, 5.47, 19.42], [-3.78, 6.57, 20.43], [0.03, 4.37, 20.97], [0.09, 6.5, 22.77], [0.07, 4.34, 23.25], [-0.27, 7.69, 24.88], [-1.89, 7.65, 6.8], [-3.79, 8.74, 7.86], [-3.78, 6.56, 8.43], [-3.79, 8.74, 10.12], [11.36, 0.0, 10.68], [-1.89, 7.65, 11.74], [-1.89, 9.84, 13.1], [-1.89, 7.65, 14.14], [-3.79, 8.74, 14.7], [-1.89, 7.65, 16.41], [-3.79, 8.74, 16.97], [-3.79, 6.56, 18.02], [-3.8, 8.74, 19.45], [5.67, 9.81, 20.52], [-1.85, 7.65, 21.02], [-1.91, 9.79, 22.77], [-1.86, 7.65, 23.26], [-3.7, 8.42, 24.45], [5.68, 1.1, 6.8], [3.79, 2.19, 7.86], [3.79, 0.0, 8.43], [3.79, 2.19, 10.12], [1.89, 3.28, 10.68], [5.68, 1.09, 11.74], [5.68, 3.28, 13.1], [5.68, 1.09, 14.14], [3.79, 2.19, 14.7], [5.68, 1.09, 16.41], [3.79, 2.19, 16.97], [3.79, 0.0, 18.02], [3.75, 2.18, 19.41], [1.89, 3.28, 20.42], [5.65, 1.07, 20.95], [5.58, 3.25, 22.56], [5.62, 1.15, 23.18], [3.55, 2.2, 24.32], [3.79, 4.38, 6.8], [1.89, 5.46, 7.86], [1.89, 3.28, 8.43], [1.89, 5.47, 10.12], [-0.0, 6.56, 10.68], [3.79, 4.37, 11.74], [3.79, 6.56, 13.1], [3.79, 4.37, 14.14], [1.89, 5.46, 14.7], [3.79, 4.37, 16.41], [1.89, 5.46, 16.97], [1.89, 3.28, 18.02], [1.89, 5.48, 19.39], [0.06, 6.56, 20.44], [3.76, 4.43, 20.95], [3.71, 6.63, 22.87], [3.85, 4.35, 23.19], [3.32, 5.14, 25.14], [1.9, 7.65, 6.8], [0.0, 8.74, 7.86], [0.0, 6.56, 8.43], [0.0, 8.74, 10.12], [3.79, 0.0, 10.68], [1.89, 7.65, 11.74], [1.89, 9.84, 13.1], [1.89, 7.65, 14.14], [0.0, 8.74, 14.7], [1.89, 7.65, 16.41], [0.0, 8.74, 16.97], [0.0, 6.56, 18.02], [0.0, 8.73, 19.4], [-1.91, 9.82, 20.44], [1.9, 7.65, 21.02], [1.84, 9.78, 22.7], [1.9, 7.77, 23.46], [6.47, 0.3, 25.09], [9.47, 1.1, 6.8], [7.57, 2.19, 7.86], [7.57, 0.0, 8.43], [7.57, 2.19, 10.12], [5.68, 3.28, 10.68], [9.47, 1.09, 11.74], [9.47, 3.28, 13.1], [9.47, 1.09, 14.14], [7.57, 2.19, 14.7], [9.47, 1.09, 16.41], [7.57, 2.19, 16.97], [7.57, 0.0, 18.02], [7.58, 2.17, 19.4], [5.64, 3.27, 20.33], [9.47, 1.14, 21.08], [-1.86, 3.49, 22.72], [9.43, 1.22, 23.29], [7.5, 2.25, 23.82], [7.57, 4.38, 6.8], [5.68, 5.46, 7.86], [5.68, 3.28, 8.43], [5.68, 5.47, 10.12], [3.79, 6.56, 10.68], [7.57, 4.37, 11.74], [7.57, 6.56, 13.1], [7.57, 4.37, 14.14], [5.68, 5.46, 14.7], [7.57, 4.37, 16.41], [5.68, 5.46, 16.97], [5.68, 3.28, 18.02], [5.68, 5.49, 19.39], [3.77, 6.6, 20.47], [7.54, 4.36, 20.92], [-3.67, 6.51, 22.72], [7.48, 4.34, 23.09], [5.79, 5.33, 24.16], [5.68, 7.65, 6.8], [3.79, 8.74, 7.86], [3.79, 6.56, 8.43], [3.79, 8.74, 10.12], [7.57, 0.0, 10.68], [5.68, 7.65, 11.74], [5.68, 9.84, 13.1], [5.68, 7.65, 14.14], [3.79, 8.74, 14.7], [5.68, 7.65, 16.41], [3.79, 8.74, 16.97], [3.79, 6.56, 18.02], [3.81, 8.77, 19.45], [1.88, 9.82, 20.44], [5.69, 7.6, 21.09], [5.68, 9.76, 22.79], [5.71, 7.54, 23.42], [3.83, 9.2, 24.59], [2.17, 4.16, 43.34], [5.07, 4.09, 43.33], [6.42, 6.64, 43.34], [0.79, 1.63, 43.31], [3.63, 5.25, 43.49], [6.73, 4.82, 43.6], [-0.61, 2.75, 43.53], [2.4, 2.34, 43.57], [7.68, 4.27, 42.03], [-0.64, 3.9, 42.01], [3.41, 1.82, 42.03], [3.62, 6.35, 42.0], [0.81, 0.36, 41.96], [1.03, 4.86, 41.98], [2.25, 7.66, 41.98], [5.24, 7.29, 41.98], [2.0, 4.29, 40.37], [5.05, 3.9, 40.37], [6.24, 6.75, 40.37], [0.8, 1.44, 40.37], [3.65, 5.29, 40.39], [6.72, 4.85, 40.41], [-0.59, 2.76, 40.39], [2.42, 2.38, 40.41], [7.68, 4.3, 38.81], [-0.63, 3.89, 38.81], [3.39, 1.83, 38.81], [3.63, 6.35, 38.81], [0.82, 0.37, 38.81], [1.03, 4.86, 38.81], [2.25, 7.67, 38.81], [5.24, 7.31, 38.81], [2.0, 4.3, 37.23], [5.05, 3.89, 37.23], [6.23, 6.75, 37.23], [0.79, 1.43, 37.23], [3.66, 5.29, 37.23], [6.71, 4.86, 37.23], [-0.59, 2.75, 37.23], [2.41, 2.39, 37.23], [7.68, 4.3, 35.65], [-0.63, 3.89, 35.65], [3.39, 1.83, 35.65], [3.63, 6.35, 35.65], [0.82, 0.37, 35.65], [1.03, 4.86, 35.65], [2.25, 7.67, 35.65], [5.24, 7.31, 35.65], [2.0, 4.3, 34.07], [5.05, 3.89, 34.07], [6.23, 6.75, 34.07], [0.79, 1.43, 34.07], [3.66, 5.29, 34.07], [6.71, 4.86, 34.07], [-0.59, 2.75, 34.07], [2.41, 2.39, 34.07], [7.68, 4.3, 32.49], [-0.63, 3.89, 32.49], [3.39, 1.83, 32.49], [3.63, 6.35, 32.49], [0.82, 0.37, 32.49], [1.03, 4.86, 32.49], [2.25, 7.67, 32.49], [5.24, 7.31, 32.49], [1.99, 4.3, 30.88], [5.04, 3.89, 30.92], [6.22, 6.76, 30.89], [0.8, 1.43, 30.9], [3.65, 5.29, 30.93], [6.7, 4.87, 30.94], [-0.58, 2.74, 30.93], [2.4, 2.39, 30.9], [7.67, 4.29, 29.39], [-0.62, 3.91, 29.38], [3.39, 1.84, 29.33], [3.62, 6.34, 29.35], [0.83, 0.39, 29.31], [1.04, 4.86, 29.28], [2.25, 7.66, 29.33], [5.25, 7.3, 29.31], [1.97, 4.3, 27.59], [5.05, 3.9, 27.77], [6.21, 6.77, 27.65], [0.82, 1.46, 27.69], [3.65, 5.27, 27.8], [6.69, 4.9, 27.82], [-0.57, 2.73, 27.82], [2.45, 2.41, 27.67], [7.75, 4.09, 26.5], [-0.79, 4.01, 26.45], [3.71, 1.78, 26.34], [3.65, 6.41, 26.3], [0.78, 0.39, 26.18], [0.83, 4.79, 26.01], [2.22, 7.56, 26.14], [5.24, 7.3, 26.08], [-0.67, 9.08, 43.34], [2.23, 9.01, 43.33], [9.26, 1.72, 43.34], [-2.05, 6.55, 43.31], [6.47, 0.33, 43.49], [3.89, 9.74, 43.6], [-3.45, 7.67, 43.53], [-0.44, 7.26, 43.57], [4.84, 9.19, 42.03], [-3.48, 8.82, 42.01], [0.57, 6.73, 42.03], [6.46, 1.43, 42.0], [-2.03, 5.28, 41.96], [-1.81, 9.77, 41.98], [5.09, 2.74, 41.98], [8.08, 2.37, 41.98], [-0.84, 9.21, 40.37], [2.21, 8.81, 40.37], [9.08, 1.83, 40.37], [-2.04, 6.36, 40.37], [6.49, 0.38, 40.39], [3.88, 9.77, 40.41], [-3.43, 7.68, 40.39], [-0.42, 7.3, 40.41], [4.84, 9.22, 38.81], [-3.47, 8.8, 38.81], [0.55, 6.75, 38.81], [6.47, 1.43, 38.81], [-2.02, 5.29, 38.81], [-1.81, 9.78, 38.81], [5.09, 2.75, 38.81], [8.08, 2.39, 38.81], [-0.84, 9.22, 37.23], [2.21, 8.8, 37.23], [9.07, 1.83, 37.23], [-2.04, 6.35, 37.23], [6.5, 0.37, 37.23], [3.87, 9.78, 37.23], [-3.43, 7.67, 37.23], [-0.43, 7.31, 37.23], [4.84, 9.22, 35.65], [-3.47, 8.8, 35.65], [0.55, 6.75, 35.65], [6.47, 1.43, 35.65], [-2.02, 5.29, 35.65], [-1.81, 9.78, 35.65], [5.09, 2.75, 35.65], [8.08, 2.39, 35.65], [-0.84, 9.22, 34.07], [2.21, 8.8, 34.07], [9.07, 1.83, 34.07], [-2.04, 6.35, 34.07], [6.5, 0.37, 34.07], [3.87, 9.78, 34.07], [-3.43, 7.67, 34.07], [-0.43, 7.31, 34.07], [4.84, 9.22, 32.49], [-3.47, 8.8, 32.49], [0.55, 6.75, 32.49], [6.47, 1.43, 32.49], [-2.02, 5.29, 32.49], [-1.81, 9.78, 32.49], [5.09, 2.75, 32.49], [8.08, 2.39, 32.49], [-0.85, 9.21, 30.9], [2.21, 8.8, 30.89], [9.08, 1.82, 30.93], [-2.05, 6.35, 30.9], [6.5, 0.35, 30.94], [3.88, 9.78, 30.91], [-3.43, 7.67, 30.91], [-0.44, 7.3, 30.91], [4.85, 9.2, 29.33], [-3.46, 8.82, 29.34], [0.55, 6.75, 29.33], [6.47, 1.41, 29.37], [-2.04, 5.29, 29.31], [-1.8, 9.78, 29.32], [5.09, 2.75, 29.37], [8.08, 2.38, 29.37], [-0.82, 9.2, 27.69], [2.21, 8.74, 27.67], [9.12, 1.77, 27.83], [-2.11, 6.37, 27.69], [6.54, 0.31, 27.85], [3.86, 9.73, 27.76], [-3.45, 7.68, 27.73], [-0.48, 7.28, 27.76], [4.93, 9.15, 26.29], [-3.47, 9.03, 26.36], [0.59, 6.67, 26.3], [6.62, 1.47, 26.37], [-2.18, 5.26, 26.11], [-1.81, 9.78, 26.18], [5.3, 2.74, 26.3], [8.24, 2.33, 26.26]], "relaxed_positions_A": [[1.9, 1.1, 6.8], [0.0, 2.19, 7.86], [0.0, 0.0, 8.43], [0.0, 2.19, 10.12], [9.46, 3.28, 10.68], [1.89, 1.09, 11.74], [1.89, 3.28, 13.1], [1.89, 1.09, 14.14], [0.0, 2.19, 14.7], [1.89, 1.09, 16.41], [0.0, 2.19, 16.97], [0.0, 0.0, 18.02], [-0.0, 2.16, 19.4], [-1.86, 3.31, 20.41], [1.87, 1.09, 21.07], [1.9, 3.33, 22.7], [1.78, 1.07, 23.35], [-0.1, 2.27, 24.21], [0.0, 4.38, 6.8], [-1.89, 5.46, 7.86], [-1.89, 3.28, 8.43], [-1.89, 5.47, 10.12], [7.57, 6.56, 10.68], [0.0, 4.37, 11.74], [0.0, 6.56, 13.1], [0.0, 4.37, 14.14], [-1.89, 5.46, 14.7], [0.0, 4.37, 16.41], [-1.89, 5.46, 16.97], [-1.89, 3.28, 18.02], [-1.89, 5.47, 19.38], [-3.78, 6.57, 20.43], [0.03, 4.36, 20.95], [0.11, 6.5, 22.74], [0.08, 4.35, 23.25], [-0.25, 7.73, 24.84], [-1.89, 7.65, 6.8], [-3.79, 8.74, 7.86], [-3.78, 6.56, 8.43], [-3.79, 8.74, 10.12], [11.36, 0.0, 10.68], [-1.89, 7.65, 11.74], [-1.89, 9.84, 13.1], [-1.89, 7.65, 14.14], [-3.79, 8.74, 14.7], [-1.89, 7.65, 16.41], [-3.79, 8.74, 16.97], [-3.79, 6.56, 18.02], [-3.8, 8.74, 19.42], [5.67, 9.8, 20.52], [-1.85, 7.64, 21.0], [-1.9, 9.78, 22.73], [-1.85, 7.65, 23.24], [-3.7, 8.47, 24.38], [5.68, 1.1, 6.8], [3.79, 2.19, 7.86], [3.79, 0.0, 8.43], [3.79, 2.19, 10.12], [1.89, 3.28, 10.68], [5.68, 1.09, 11.74], [5.68, 3.28, 13.1], [5.68, 1.09, 14.14], [3.79, 2.19, 14.7], [5.68, 1.09, 16.41], [3.79, 2.19, 16.97], [3.79, 0.0, 18.02], [3.75, 2.17, 19.38], [1.89, 3.28, 20.42], [5.65, 1.07, 20.94], [5.58, 3.25, 22.54], [5.61, 1.15, 23.18], [3.56, 2.2, 24.26], [3.79, 4.38, 6.8], [1.89, 5.46, 7.86], [1.89, 3.28, 8.43], [1.89, 5.47, 10.12], [-0.0, 6.56, 10.68], [3.79, 4.37, 11.74], [3.79, 6.56, 13.1], [3.79, 4.37, 14.14], [1.89, 5.46, 14.7], [3.79, 4.37, 16.41], [1.89, 5.46, 16.97], [1.89, 3.28, 18.02], [1.89, 5.47, 19.36], [0.06, 6.56, 20.44], [3.76, 4.43, 20.93], [3.7, 6.64, 22.84], [3.84, 4.35, 23.18], [3.33, 5.17, 25.1], [1.9, 7.65, 6.8], [0.0, 8.74, 7.86], [0.0, 6.56, 8.43], [0.0, 8.74, 10.12], [3.79, 0.0, 10.68], [1.89, 7.65, 11.74], [1.89, 9.84, 13.1], [1.89, 7.65, 14.14], [0.0, 8.74, 14.7], [1.89, 7.65, 16.41], [0.0, 8.74, 16.97], [0.0, 6.56, 18.02], [-0.01, 8.74, 19.37], [-1.91, 9.81, 20.44], [1.9, 7.65, 20.96], [1.83, 9.75, 22.67], [1.91, 7.79, 23.52], [6.5, 0.31, 25.05], [9.47, 1.1, 6.8], [7.57, 2.19, 7.86], [7.57, 0.0, 8.43], [7.57, 2.19, 10.12], [5.68, 3.28, 10.68], [9.47, 1.09, 11.74], [9.47, 3.28, 13.1], [9.47, 1.09, 14.14], [7.57, 2.19, 14.7], [9.47, 1.09, 16.41], [7.57, 2.19, 16.97], [7.57, 0.0, 18.02], [7.58, 2.17, 19.37], [5.64, 3.27, 20.33], [9.46, 1.15, 21.07], [-1.85, 3.5, 22.7], [9.43, 1.22, 23.28], [7.51, 2.24, 23.75], [7.57, 4.38, 6.8], [5.68, 5.46, 7.86], [5.68, 3.28, 8.43], [5.68, 5.47, 10.12], [3.79, 6.56, 10.68], [7.57, 4.37, 11.74], [7.57, 6.56, 13.1], [7.57, 4.37, 14.14], [5.68, 5.46, 14.7], [7.57, 4.37, 16.41], [5.68, 5.46, 16.97], [5.68, 3.28, 18.02], [5.68, 5.49, 19.36], [3.77, 6.6, 20.47], [7.54, 4.35, 20.91], [-3.66, 6.51, 22.7], [7.49, 4.33, 23.08], [5.78, 5.33, 24.11], [5.68, 7.65, 6.8], [3.79, 8.74, 7.86], [3.79, 6.56, 8.43], [3.79, 8.74, 10.12], [7.57, 0.0, 10.68], [5.68, 7.65, 11.74], [5.68, 9.84, 13.1], [5.68, 7.65, 14.14], [3.79, 8.74, 14.7], [5.68, 7.65, 16.41], [3.79, 8.74, 16.97], [3.79, 6.56, 18.02], [3.82, 8.78, 19.42], [1.88, 9.81, 20.44], [5.69, 7.59, 21.08], [5.67, 9.76, 22.76], [5.71, 7.54, 23.43], [3.83, 9.19, 24.54], [2.18, 4.16, 43.31], [5.07, 4.1, 43.3], [6.42, 6.64, 43.3], [0.79, 1.64, 43.28], [3.63, 5.26, 43.46], [6.73, 4.82, 43.57], [-0.61, 2.76, 43.5], [2.4, 2.34, 43.54], [7.69, 4.28, 41.99], [-0.64, 3.91, 41.98], [3.41, 1.82, 42.0], [3.63, 6.36, 41.96], [0.81, 0.37, 41.93], [1.03, 4.86, 41.95], [2.26, 7.67, 41.94], [5.25, 7.3, 41.95], [2.0, 4.29, 40.34], [5.05, 3.9, 40.33], [6.24, 6.75, 40.33], [0.8, 1.44, 40.34], [3.66, 5.3, 40.35], [6.72, 4.86, 40.37], [-0.59, 2.76, 40.36], [2.42, 2.38, 40.37], [7.68, 4.3, 38.78], [-0.63, 3.89, 38.78], [3.39, 1.84, 38.78], [3.64, 6.35, 38.78], [0.82, 0.37, 38.78], [1.03, 4.87, 38.78], [2.25, 7.67, 38.78], [5.25, 7.31, 38.78], [2.0, 4.3, 37.2], [5.05, 3.89, 37.2], [6.23, 6.76, 37.2], [0.8, 1.44, 37.2], [3.66, 5.29, 37.2], [6.71, 4.87, 37.2], [-0.59, 2.75, 37.2], [2.41, 2.4, 37.2], [7.68, 4.3, 35.62], [-0.63, 3.89, 35.62], [3.39, 1.84, 35.62], [3.64, 6.35, 35.62], [0.82, 0.37, 35.62], [1.03, 4.87, 35.62], [2.25, 7.67, 35.62], [5.25, 7.31, 35.62], [2.0, 4.3, 34.03], [5.05, 3.89, 34.03], [6.23, 6.76, 34.03], [0.8, 1.44, 34.03], [3.66, 5.29, 34.03], [6.71, 4.87, 34.03], [-0.59, 2.75, 34.03], [2.41, 2.4, 34.03], [7.68, 4.3, 32.45], [-0.63, 3.89, 32.45], [3.39, 1.84, 32.45], [3.64, 6.35, 32.45], [0.82, 0.37, 32.45], [1.03, 4.87, 32.45], [2.25, 7.67, 32.45], [5.25, 7.31, 32.45], [1.99, 4.31, 30.85], [5.04, 3.9, 30.89], [6.23, 6.76, 30.86], [0.8, 1.43, 30.87], [3.66, 5.29, 30.89], [6.7, 4.88, 30.9], [-0.58, 2.75, 30.89], [2.41, 2.4, 30.86], [7.68, 4.3, 29.36], [-0.61, 3.91, 29.34], [3.4, 1.84, 29.29], [3.63, 6.35, 29.31], [0.83, 0.39, 29.27], [1.04, 4.86, 29.24], [2.25, 7.66, 29.29], [5.25, 7.3, 29.27], [1.97, 4.31, 27.56], [5.06, 3.9, 27.73], [6.22, 6.78, 27.62], [0.83, 1.46, 27.65], [3.64, 5.27, 27.76], [6.69, 4.91, 27.79], [-0.57, 2.73, 27.78], [2.45, 2.42, 27.63], [7.75, 4.11, 26.46], [-0.78, 4.0, 26.4], [3.73, 1.8, 26.32], [3.66, 6.42, 26.27], [0.79, 0.41, 26.12], [0.83, 4.8, 25.95], [2.22, 7.56, 26.09], [5.25, 7.31, 26.03], [-0.66, 9.08, 43.31], [2.23, 9.02, 43.3], [9.26, 1.72, 43.3], [-2.05, 6.56, 43.28], [6.47, 0.34, 43.46], [3.89, 9.74, 43.57], [-3.45, 7.67, 43.5], [-0.44, 7.26, 43.54], [4.85, 9.2, 41.99], [-3.47, 8.83, 41.98], [0.57, 6.74, 42.0], [6.47, 1.44, 41.96], [-2.03, 5.28, 41.93], [-1.81, 9.78, 41.95], [5.1, 2.75, 41.94], [8.09, 2.38, 41.95], [-0.84, 9.21, 40.34], [2.21, 8.82, 40.33], [9.08, 1.83, 40.33], [-2.04, 6.36, 40.34], [6.5, 0.38, 40.35], [3.88, 9.78, 40.37], [-3.42, 7.68, 40.36], [-0.42, 7.3, 40.37], [4.84, 9.22, 38.78], [-3.47, 8.81, 38.78], [0.55, 6.76, 38.78], [6.48, 1.44, 38.78], [-2.01, 5.29, 38.78], [-1.81, 9.79, 38.78], [5.09, 2.75, 38.78], [8.09, 2.4, 38.78], [-0.84, 9.22, 37.2], [2.21, 8.81, 37.2], [9.07, 1.84, 37.2], [-2.04, 6.35, 37.2], [6.5, 0.37, 37.2], [3.87, 9.79, 37.2], [-3.43, 7.67, 37.2], [-0.43, 7.31, 37.2], [4.84, 9.22, 35.62], [-3.47, 8.81, 35.62], [0.55, 6.76, 35.62], [6.48, 1.44, 35.62], [-2.01, 5.29, 35.62], [-1.81, 9.79, 35.62], [5.09, 2.75, 35.62], [8.09, 2.4, 35.62], [-0.84, 9.22, 34.03], [2.21, 8.81, 34.03], [9.07, 1.84, 34.03], [-2.04, 6.35, 34.03], [6.5, 0.37, 34.03], [3.87, 9.79, 34.03], [-3.43, 7.67, 34.03], [-0.43, 7.31, 34.03], [4.84, 9.22, 32.45], [-3.47, 8.81, 32.45], [0.55, 6.76, 32.45], [6.48, 1.44, 32.45], [-2.01, 5.29, 32.45], [-1.81, 9.79, 32.45], [5.09, 2.75, 32.45], [8.09, 2.4, 32.45], [-0.84, 9.22, 30.87], [2.22, 8.8, 30.86], [9.08, 1.83, 30.9], [-2.05, 6.36, 30.87], [6.5, 0.36, 30.9], [3.88, 9.78, 30.87], [-3.43, 7.67, 30.87], [-0.43, 7.31, 30.87], [4.85, 9.2, 29.3], [-3.46, 8.82, 29.3], [0.55, 6.75, 29.3], [6.48, 1.42, 29.34], [-2.03, 5.3, 29.28], [-1.8, 9.78, 29.28], [5.1, 2.75, 29.33], [8.09, 2.39, 29.34], [-0.82, 9.21, 27.65], [2.21, 8.75, 27.64], [9.12, 1.78, 27.79], [-2.1, 6.37, 27.66], [6.54, 0.32, 27.81], [3.86, 9.74, 27.71], [-3.45, 7.69, 27.68], [-0.47, 7.28, 27.72], [4.95, 9.16, 26.26], [-3.46, 9.05, 26.34], [0.59, 6.67, 26.27], [6.64, 1.48, 26.35], [-2.17, 5.26, 26.07], [-1.8, 9.8, 26.13], [5.32, 2.75, 26.24], [8.26, 2.34, 26.21]], "largest_force_eV_per_A": 0.026}, "notes_on_the_results": {"warnings": ["The joined cell has rearranged, moving an atom of F in YOF by 2.8 Å, and another search could end elsewhere.", "The crystals have begun to react or mix, and the values include that. These atoms have lost at least half of their shortest bonds to their own crystal, and are bonded to the other: 1 F of YOF (from Y to Al)."]}, "run_times": ["structure search with the learned potential PET-MAD and D3 (354 atoms): 1,556 s on 16 vCPUs (AMD EPYC).", "r²SCAN+rVV10 potentials and edges of a bulk crystal in our DFT code, 2 runs (6 to 8 atoms): 8 to 11 s each on 16 vCPUs (AMD EPYC, Intel Xeon).", "HSE06 band edges of a bulk crystal in our DFT code, 2 runs (6 to 8 atoms): 9 to 14 s each on 16 vCPUs (AMD EPYC, Intel Xeon).", "r²SCAN+rVV10 relaxation of a slab in our DFT code, 3 runs (162 to 354 atoms): 128 to 1,389 s each on 16 vCPUs (AMD EPYC).", "r²SCAN+rVV10 single point of a slab in our DFT code, 3 runs (162 to 354 atoms): 81 to 402 s each on 16 vCPUs (AMD EPYC, Intel Xeon)."]}